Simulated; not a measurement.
{"series": "Sc in place of W at the dislocations of W", "what_changes": "the dislocation", "about": "These values are gathered from the members' own records, and the series may have further members that aren't given here. A pair of members is compared in the methods that have both. The methods disagree on it if two put it in opposite orders, each by more than any stated margin, and it's otherwise too close to tell if one is within that margin. Signs are counted likewise. A percentage is null where the mean size is within the margin. Agreement between methods doesn't show that they're right.", "quantities": [{"quantity": "the binding energy at the best place found, in eV (positive for attraction)", "methods_and_checks": ["Plane-wave PAW DFT, on periodic arrays of dislocations 1 to 4 nm apart. PBEsol relaxed the structures, or RPBE those of Fe, Co and Ni, and the other methods are single points. This kind of calculation narrowly missed its check against measurements. r²SCAN gave 9 of 13 bindings within a factor of 1.5 (median error 18%), while H in Al, N in Fe, O in Ta and Ag in Al were 36 to 70% too weak. Differences between like cases had 13 of 16 signs right, but a median error of 53%, where 50% was allowed. That covers only the hosts Al, Fe, Ni, Cu, Ag, Ta and W."], "members": [{"member": "1/2⟨111⟩ 71° mixed dislocation", "PBEsol": 0.71, "r²SCAN": 0.83, "RPBE": 0.76}, {"member": "1/2⟨111⟩ edge dislocation", "PBEsol": 1.0, "r²SCAN": 1.24, "RPBE": 1.09}, {"member": "1/2⟨111⟩ screw dislocation", "PBEsol": 0.15, "RPBE": 0.18}, {"member": "⟨100⟩ edge dislocation", "PBEsol": 1.35, "r²SCAN": 1.49, "RPBE": 1.35}]}]}